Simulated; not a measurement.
{"formula": "FrSnAs", "space_group": "P6_3mc", "property": "orbital make-up of the electronic states", "method": {"name": "r²SCAN+rVV10, with Löwdin's projections of the states", "program": "our DFT code", "known_error": "In our tests on 61 crystals, our DFT code and VASP agreed within 0.05 eV on a centre and 1 point on a share nine times in ten, but another choice of orbitals often changes a share by 10 to 60% of itself, and typically moves a centre by 0.1 eV, or by 0.3 for an early metal's d and 0.7 for a metal's p."}, "notes": ["Our DFT code projects the states on free atoms' orbitals, made orthogonal by Löwdin's method, and our own script averages over energy, so counts and shares are approximate.", "A shell's centre is the mean energy of the middle 80% of its filled states, over all its element's atoms, and its marks are the means around their 10% and 90% points. Its count includes its share of the bonds, so a formally empty shell has one too.", "Energies are from the valence-band top, and states are counted down to −17 eV. A shell may have gaps between its marks, so its centre is a mean and needn't be a level. Weight in a distant band can pull a mark far out, and the centre too.", "The shares of the highest filled and the lowest empty state are means over any states that are degenerate with them. Those within 0.3 eV can differ, since a flatter band nearby can outweigh that state.", "The rest of the states lies in shells that aren't named, such as most elements' outer s, or in no orbital, as between the atoms. Most metals' empty p shells aren't projected on, so their neighbours' counts and shares take in part of that weight.", "These states are calculated without spin–orbit coupling, which would split Sn 5p.", "The remaining notes are on the crystal's structure and ground state.", "Nearly all the compounds of Fr from which the hull is built are copies of like elements' compounds, so a missing competing phase is likelier than usual.", "With spin–orbit coupling a gap in r²SCAN+rVV10 is usually too narrow, so it needn't be nearer the real one than the gap without."], "caution": "The crystal's structure or ground state is in some doubt; see the notes after the results.", "values": {"filled_shells": {"Sn 5s": {"electrons_per_atom": 1.6, "centre_eV": -6.74, "lower_mark_eV": -10.8, "upper_mark_eV": -2.3}, "Sn 5p": {"electrons_per_atom": 2.4, "centre_eV": -2.88, "lower_mark_eV": null, "upper_mark_eV": -1.0}, "As 4s": {"electrons_per_atom": 1.7, "centre_eV": -10.73, "lower_mark_eV": -12.0, "upper_mark_eV": -6.0}, "As 4p": {"electrons_per_atom": 3.8, "centre_eV": -2.7, "lower_mark_eV": -6.7, "upper_mark_eV": -1.0}}, "shares_within_0.3_eV_of_the_valence_band_top_percent": {"As 4p": 53, "Sn 5p": 18, "Sn 5s": 12, "As 4s": 1, "the rest": 15}, "shares_within_0.3_eV_of_the_conduction_band_bottom_percent": {"Sn 5p": 35, "As 4p": 18, "As 4s": 15, "Sn 5s": 6, "the rest": 26}, "shares_of_the_highest_filled_state_percent": {"As 4p": 58, "Sn 5s": 18, "Sn 5p": 11, "As 4s": 1, "the rest": 12}, "shares_of_the_lowest_empty_state_percent": {"Sn 5p": 44, "As 4p": 23, "As 4s": 13, "the rest": 20}}, "structure": {"cell": {"a": 4.216, "c": 14.17}, "sites": [["Fr", "2b", "1/3", "2/3", 0], ["Sn", "2a", 0, 0, 0.2238], ["As", "2b", "1/3", "2/3", 0.3141]], "relaxed_in": "r²SCAN+rVV10", "starting_structure": "a guess, made by putting other elements into another crystal's structure, with its cell estimated from like compounds, by learned potentials and a fit to DFT's volumes"}, "ground_state": {"method": "r²SCAN+rVV10", "program": "our DFT code", "energy_above_hull_meV_per_atom": 12, "magnetic_order": "none"}, "notes_on_the_results": {"notes": ["Part of Sn 5p lies far down, among the s bands, which pull its lower mark down to −9.5 eV, so that isn't given as a value.", "The remaining notes are on the crystal's structure and ground state.", "In r²SCAN+rVV10, a gap as narrow as this crystal's is often half the real one, or less."]}, "run_times": {"this_property": ["Our DFT code, r²SCAN+rVV10 single point with density of states (6 atoms, 192 k-points, 900-point k-mesh for the density of states): 14 s on 16 vCPUs (AMD EPYC)."]}}